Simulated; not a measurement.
{"material": "I4mm Pb₂ZrTiO₆(110) [perovskite (100)] on P2₁/c Ca₃WO₆(001)", "family": "junctions of semiconductors and insulators", "design": {"substrate": "Ca3WO6", "film": "Pb2ZrTiO6", "fit": 1}, "method": "One abrupt interface between two stoichiometric slabs in vacuum, at 0 K, with the film strained to the substrate. Indices are on the axes of each space group's standard setting. Each crystal was relaxed beforehand in r²SCAN+rVV10 in VASP. The learned potential PET-MAD ranked its faces and endings, and with D3 chose the arrangement, and but for magnetic metals and some other magnets set the film's thinning and inner displacements and each slab's far face, which DFT holds as they are. r²SCAN+rVV10 in our DFT code (PAW, 480 eV, dipole correction) relaxed up to 6 Å on each side of the interface, and the same atoms of each slab alone, for up to three pairs of endings. The values are those of the pair with the highest work of separation less the cost of its two cuts, which is the potential's less what the bare slabs gain in DFT. Band edges are those of the unstrained bulk crystals in HSE06, plus any spin–orbit shift, lined up by the atoms' potentials in each slab's middle, and followed to the interface along any field there. The spin–orbit shifts of Pb₂ZrTiO₆ are HSE06's own, on that build. They're how far the whole zone's edges move, against the mean potential, when the coupling is turned on. The spin–orbit shifts of Ca₃WO₆ are from r²SCAN in VASP.", "check_against_measurements": {"summary": "The valence offsets were compared with published measurements on 103 pairs, whatever face was measured, and the conduction offsets on 40, many of them derived from measured gaps. They were 0.91 and 0.93 eV off (root mean square). Half of the valence offsets were within 0.38 eV, but 19 missed by over 1 eV, and the worst by 3.9 eV. Sorted afterwards, those with a face that is said to be made neutral by a partly filled plane, or with a warning of a field, did no better than predicting no change, and those with a gap of over 6 eV were about 1.2 eV off. The work and the dipole are unchecked. About a fifth of the library was added after this comparison: most of its magnets, ordered alloys and semimetals, every crystal of over 24 atoms, and those with Pr, Nd or a noble gas.", "properties": {"valence offset": {"bar": "missed, with a mean error in a change of 0.92 eV, against a bar of 0.35 and 1.76 for predicting no change", "least_change_taken_as_resolved": "0.95 eV"}, "conduction offset": {"bar": "missed, with a mean error in a change of 0.70 eV, against a bar of 0.35 and 1.42 for predicting no change", "least_change_taken_as_resolved": "0.95 eV"}}}, "known_limit": "Our DFT code often warns that a k-mesh, which is shifted off Γ, lacks the crystal's symmetry. For 107 bulk crystals with that warning, the HSE06 gaps were within 0.1 eV of VASP's. Its effect on the slabs is untested.", "warnings": ["Pb₂ZrTiO₆ is a small ordered cell, which stands for a crystal whose mixed atoms are usually disordered. Its gap and band edges may differ from a random one's by a few tenths of an eV.", "Nothing tests how far the two crystals would react in time, or whether this interface could be grown. Other faces, endings or oxygen contents can give very different values."], "caution": "Some of these results are doubtful; see the notes after them.", "substrate": {"formula": "Ca3WO6", "space_group": "P2_1/c", "lattice_lengths_A": [5.518, 5.811, 9.664], "face": "(001)", "cells_in_the_ending": 1, "outer_planes_before_relaxing": "Ca₂O, O at 0.4 Å, O₂ at 1.7 Å, CaW at 2.2 Å", "on_the_relaxed_bare_face": "each element's outermost atom lies at a depth of 0.0 Å for O, 0.3 Å for Ca and 2.1 Å for W", "hse06_gap_eV": 4.62, "r2scan_rvv10_gap_without_spin_orbit_coupling_eV": 3.63, "spin_orbit_coupling_included": true, "bare_ionisation_energy_eV": 6.13, "bare_electron_affinity_eV": 1.51}, "film": {"formula": "Pb2ZrTiO6", "space_group": "I4mm", "lattice_lengths_A": [5.683, 5.683, 8.287], "face": "(110)", "cells_in_the_ending": 1, "outer_planes_before_relaxing": "ZrTiO₄, Pb₂O₂ at 2.0 Å", "on_the_relaxed_bare_face": "each element's outermost atom lies at a depth of 0.0 Å for O, 0.1 Å for Zr, 0.2 Å for Ti and 1.7 Å for Pb", "note": "The lattice lengths are the unstrained crystal's, and the bare levels the strained film's.", "hse06_gap_eV": 3.11, "r2scan_rvv10_gap_without_spin_orbit_coupling_eV": 2.58, "spin_orbit_coupling_included": true, "bare_ionisation_energy_eV": 5.79, "bare_electron_affinity_eV": 2.67}, "fit": "1 cell of Pb₂ZrTiO₆(110) on 1 of Ca₃WO₆(001), with [1-1-1] along [100], in 32.1 Å² and 100 atoms; the film is strained by +1.1% and −4.8% in the plane and +1.7% along its normal", "values": {"valence_offset_eV": 1.28, "conduction_offset_eV": -0.23, "work_of_separation_J_per_m2": 2.91, "shortest_distance_across_A": 1.83, "interface_dipole_eV": 0.94, "alignment": "straddling (type I), with the lower conduction edge in Pb₂ZrTiO₆ and the higher valence edge in Pb₂ZrTiO₆"}, "standard_errors": {}, "definitions": {"valence_offset_eV": "The film's valence edge less the substrate's.", "conduction_offset_eV": "The film's conduction edge less the substrate's.", "work_of_separation_J_per_m2": "The energy to part the interface into two relaxed slabs, with the film still strained.", "shortest_distance_across_A": "The shortest distance between an atom of the substrate and one of the film.", "interface_dipole_eV": "How far joining raises the film's levels against the substrate's, from where a common vacuum level puts them."}, "search": ["the learned potential PET-MAD, with D3's dispersion, relaxed 128 placings of 4 pairs of endings, and has a work of separation of 2.99 J/m² for this one", "Ca₃WO₆ ends, before relaxing and in one cell of its face, in Ca₂O, O at 0.4 Å, O₂ at 1.7 Å, CaW at 2.2 Å", "Pb₂ZrTiO₆ ends, before relaxing and in one cell of its face, in ZrTiO₄, Pb₂O₂ at 2.0 Å", "Pb₂ZrTiO₆'s indices are on its ordered cell's axes, and its (110) is the (100) face of its parent perovskite"], "other_endings": ["in the same DFT with Ca₃WO₆ ending in O₂, CaW at 0.6 Å, O₂ at 1.1 Å, Ca₂O at 2.5 Å, which ranks 0.91 J/m² behind: valence offset +1.08 eV, conduction offset −0.43 eV, dipole −0.13 eV and work of separation 2.01 J/m², with a bare ionisation energy of 6.99 eV for Ca₃WO₆ and Ti–O nearest across (its joined cell's furthest atom, of O, moved 0.71 Å; less sure, for a field in a slab and a slab that may have changed form)"], "bonding": "shortest distance across 1.83 Å (Ti–O, the film's atom first); contacts within 1.17 times their covalent radii and 0.7 Å of both atoms' shortest: Ti–O 3.1 per nm² at 1.83 Å, Zr–O 3.1 per nm² at 2.15 Å, O–Ca 18.7 per nm² at 2.43–2.54 Å", "structure": {"cell_A": [[5.518, 0.0, 0.0], [0.0, 5.811, 0.0], [0.0, 0.0, 53.76]], "symbols": "O O Ca W O O O Ca Ca O O O Ca W O O O Ca Ca O O O Ca W O O O Ca Ca O O O Ca W O O O Ca Ca O O O Ca W O O O Ca Ca O O Pb Pb O Zr Ti O O O O O Pb Pb O Zr Ti O O O O O Pb Pb O Zr Ti O O O O O Pb Pb O Zr Ti O O O O O Pb Pb O Zr Ti O O O O", "substrate_atoms": 50, "positions_from_the_learned_potential_A": [[0.95, 4.42, 7.44], [1.64, 1.13, 7.97], [2.79, 3.07, 8.01], [0.29, 5.8, 8.41], [4.19, 4.71, 8.71], [4.6, 1.49, 8.6], [0.9, 5.41, 10.08], [3.06, 0.41, 10.07], [5.45, 3.16, 10.13], [2.24, 2.67, 10.31], [3.8, 4.5, 11.61], [4.4, 1.84, 11.69], [0.09, 5.79, 12.2], [2.84, 2.92, 12.12], [1.28, 3.92, 12.54], [1.94, 1.3, 12.71], [3.49, 3.22, 13.93], [0.18, 2.56, 14.08], [2.75, 5.46, 14.18], [4.96, 0.31, 14.33], [0.99, 4.21, 15.56], [1.65, 1.02, 15.72], [2.83, 2.91, 16.12], [0.07, 0.0, 16.12], [4.02, 4.8, 16.53], [4.67, 1.6, 16.69], [0.7, 5.5, 17.92], [2.91, 0.35, 18.07], [5.49, 3.25, 18.16], [2.18, 2.59, 18.31], [3.73, 4.51, 19.54], [4.38, 1.89, 19.7], [0.05, 0.0, 20.11], [2.81, 2.91, 20.11], [1.24, 3.92, 20.51], [1.89, 1.3, 20.67], [3.45, 3.23, 21.89], [0.13, 2.56, 22.06], [2.68, 5.46, 22.15], [4.9, 0.3, 22.28], [0.93, 4.2, 23.56], [1.59, 0.99, 23.7], [2.81, 2.89, 24.05], [5.5, 5.81, 24.06], [3.94, 4.83, 24.48], [4.66, 1.63, 24.6], [0.55, 5.53, 25.95], [2.81, 0.34, 26.11], [5.49, 3.16, 26.16], [2.25, 2.65, 26.17], [0.21, 0.3, 46.32], [2.51, 0.15, 46.31], [5.26, 2.62, 46.27], [2.87, 2.44, 46.21], [5.48, 5.66, 44.32], [2.72, 2.81, 44.36], [4.55, 1.71, 44.26], [1.19, 3.89, 44.4], [1.84, 0.99, 44.23], [3.9, 4.39, 44.45], [2.92, 2.73, 42.33], [5.36, 2.71, 42.27], [2.59, 0.0, 42.15], [0.13, 5.75, 42.22], [2.73, 2.85, 40.23], [5.45, 5.73, 40.23], [1.52, 4.43, 40.22], [4.28, 1.33, 40.22], [4.34, 4.23, 40.22], [1.49, 1.24, 40.22], [0.15, 5.67, 38.23], [2.54, 0.01, 38.29], [5.3, 2.92, 38.09], [2.91, 2.78, 38.13], [5.48, 5.75, 36.14], [2.69, 2.82, 36.14], [4.28, 1.52, 36.14], [1.52, 4.23, 36.13], [1.58, 1.32, 36.14], [4.25, 4.14, 36.13], [2.91, 2.76, 34.15], [5.3, 2.91, 34.2], [2.54, 0.02, 34.0], [0.15, 5.69, 34.04], [2.74, 2.87, 32.04], [5.45, 5.75, 32.07], [1.49, 4.41, 32.01], [4.13, 1.2, 32.14], [4.36, 4.16, 32.16], [1.38, 1.29, 31.99], [5.4, 5.6, 30.07], [2.67, 0.15, 30.11], [5.48, 3.05, 30.06], [3.01, 2.75, 29.96], [0.02, 0.03, 28.01], [2.71, 2.96, 27.91], [4.34, 1.62, 27.66], [1.16, 3.99, 28.19], [1.69, 1.14, 28.2], [3.91, 4.43, 27.63]], "relaxed_positions_A": [[0.95, 4.42, 7.44], [1.64, 1.13, 7.97], [2.79, 3.07, 8.01], [0.29, 5.8, 8.41], [4.19, 4.71, 8.71], [4.6, 1.49, 8.6], [0.9, 5.41, 10.08], [3.06, 0.41, 10.07], [5.45, 3.16, 10.13], [2.24, 2.67, 10.31], [3.8, 4.5, 11.61], [4.4, 1.84, 11.69], [0.09, 5.79, 12.2], [2.84, 2.92, 12.12], [1.28, 3.92, 12.54], [1.94, 1.3, 12.71], [3.49, 3.22, 13.93], [0.18, 2.56, 14.08], [2.75, 5.46, 14.18], [4.96, 0.31, 14.33], [0.99, 4.21, 15.56], [1.65, 1.02, 15.72], [2.83, 2.91, 16.12], [0.07, 0.0, 16.12], [4.02, 4.8, 16.53], [4.67, 1.6, 16.69], [0.7, 5.5, 17.92], [2.91, 0.35, 18.07], [5.49, 3.25, 18.16], [2.18, 2.59, 18.31], [3.73, 4.51, 19.54], [4.38, 1.89, 19.7], [0.05, 0.0, 20.11], [2.81, 2.91, 20.11], [1.24, 3.92, 20.51], [1.89, 1.3, 20.67], [3.45, 3.23, 21.89], [0.13, 2.56, 22.07], [2.69, 5.46, 22.16], [4.9, 0.3, 22.28], [0.94, 4.21, 23.55], [1.59, 0.99, 23.7], [2.81, 2.89, 24.05], [5.5, 5.81, 24.06], [3.93, 4.83, 24.47], [4.66, 1.63, 24.6], [0.55, 5.53, 25.95], [2.82, 0.35, 26.11], [5.5, 3.16, 26.17], [2.25, 2.65, 26.17], [0.21, 0.31, 46.33], [2.51, 0.15, 46.32], [5.26, 2.62, 46.28], [2.88, 2.44, 46.21], [5.49, 5.66, 44.33], [2.72, 2.81, 44.37], [4.55, 1.71, 44.26], [1.19, 3.89, 44.41], [1.84, 0.99, 44.24], [3.91, 4.39, 44.46], [2.92, 2.73, 42.34], [5.36, 2.71, 42.28], [2.6, 0.01, 42.16], [0.14, 5.76, 42.23], [2.73, 2.85, 40.24], [5.45, 5.73, 40.24], [1.52, 4.43, 40.23], [4.28, 1.33, 40.22], [4.34, 4.23, 40.23], [1.49, 1.24, 40.22], [0.15, 5.67, 38.24], [2.54, 0.01, 38.3], [5.3, 2.93, 38.09], [2.91, 2.78, 38.13], [5.49, 5.76, 36.15], [2.69, 2.82, 36.15], [4.28, 1.52, 36.14], [1.52, 4.23, 36.14], [1.58, 1.32, 36.14], [4.25, 4.14, 36.14], [2.91, 2.77, 34.15], [5.3, 2.92, 34.21], [2.54, 0.02, 34.01], [0.15, 5.69, 34.05], [2.74, 2.87, 32.05], [5.46, 5.75, 32.08], [1.5, 4.43, 32.01], [4.12, 1.2, 32.13], [4.37, 4.16, 32.17], [1.36, 1.31, 31.98], [5.39, 5.6, 30.08], [2.69, 0.14, 30.11], [5.47, 3.04, 30.07], [3.02, 2.77, 29.96], [0.02, 0.03, 28.02], [2.71, 2.96, 27.91], [4.35, 1.62, 27.66], [1.16, 3.99, 28.19], [1.69, 1.14, 28.2], [3.91, 4.44, 27.63]], "largest_force_eV_per_A": 0.045}, "notes_on_the_results": {"warnings": ["The slab of Pb₂ZrTiO₆ carries a field, by which its levels are put 0.29 eV higher at the interface than in its middle. The values are less sure for that.", "In the joined cell, through much of the slab of Pb₂ZrTiO₆, some distances between neighbours have changed by about 0.3 Å beyond any strain, so it may no longer have the structure that is named.", "The comparison with measurements had no search of the whole zone, and took every spin–orbit shift from r²SCAN, so it doesn't test how the edges of Pb₂ZrTiO₆ are found here."]}, "run_times": ["structure search with the learned potential PET-MAD and D3 (100 atoms): 557 s on 16 vCPUs (Intel Xeon).", "r²SCAN+rVV10 potentials and edges of a bulk crystal in our DFT code, 2 runs (10 to 20 atoms): 7 to 10 s each on 16 vCPUs (AMD EPYC, Intel Xeon).", "HSE06 band edges of a bulk crystal in our DFT code (20 atoms): 14 s on 60 vCPUs (Intel Xeon).", "HSE06 band edges of a bulk crystal in our DFT code (10 atoms): 39 s on 16 vCPUs (Intel Xeon).", "r²SCAN+rVV10 relaxation of a slab in our DFT code, 5 runs (50 to 100 atoms): 21 to 238 s each on 16 vCPUs (AMD EPYC).", "r²SCAN+rVV10 single point of a slab in our DFT code, 5 runs (50 to 100 atoms): 14 to 288 s each on 16 vCPUs (AMD EPYC, Intel Xeon).", "HSE06 band edges of Ca₃WO₆, at listed points and over the zone, in our DFT code (20 atoms): 19 s on 16 vCPUs (Intel Xeon).", "HSE06 band edges of Pb₂ZrTiO₆, at listed points and over the zone, in our DFT code (10 atoms): 21 s on 16 vCPUs (AMD EPYC).", "HSE06 band edges of Pb₂ZrTiO₆ over the zone, without and with spin–orbit coupling, each started from r²SCAN, in our DFT code (10 atoms): 351 s on 16 vCPUs (Intel Xeon)."]}